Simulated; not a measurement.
{"film": "amorphous In–Ga oxide (In:Ga = 3:1)", "defect": "one added F", "series": "Added F atoms in amorphous In–Ga oxide (In:Ga = 3:1), from site to site", "method": "Plane-wave PAW DFT in our DFT code, at the one k-point (¼, ¼, ¼) and at the film's own fixed lattice. r²SCAN found the structures, with the middle of a smooth cutoff at 330 eV in the searches and then at 540 eV. HSE06, DD-PBE0 and HISS are single points at those structures, at 510 eV. DD-PBE0 has 1/ε∞ = 0.255 of exact exchange, by the film's calculated ε∞, and HISS is a double range-separated hybrid. An even number of electrons was relaxed without spin, and then tested for a lower magnetic state in r²SCAN, but not in the hybrids. \"HSE06, relaxed\" is no single point, but has each structure converged again in HSE06. At each charge DFT relaxed starting structures about the site. Where a first round of those gave a form of the wanted sort, with an even number of electrons, a learned potential proposed more. The lowest form of that sort was taken, which needn't be the lowest in the cell. Where hops were searched, it then settled, step by step, into any lower minimum that it reaches with its charge kept, either over less than 0.2 eV or, if that minimum is no hop away, by a way no higher than its lowest hop. The film wasn't annealed about it. Only the ion F⁻ was searched, between the film's atoms or in the place of an O that it pushes out. The first starts lay within about 3.5 Å of the chosen O, and were followed wherever they relaxed to. A hop moves the defect by over 1.5 Å, or changes which anions are bonded to each other. It keeps its charge all the way, and in r²SCAN has a barrier back of at least 0.15 eV. Ways on which the charge leaves for a band weren't aimed at, and don't count. A move of under 2.5 Å counts only if the ion both loses a metal and gains one. Changing places with an O was hardly searched. A hop may only cross the void that it's in, and leaving that can take several times as much, so the lowest doesn't show how mobile it is. A hop's barrier is r²SCAN's highest saddle over the start, with no zero-point energy or correction for images. Where it has several, those within 0.1 eV of that one were tested too, and some lower ones, as where its prefactor is large. Its rate adds the waiting time over any of them that lengthens the wait by a quarter or more in some method. An untested one may still be the slowest. A rate is along that one way, and counts no time in any minimum but the start. A hop's end may fall further. A single hop may be undone, so these aren't the activation energies of diffusion. Climbing-image nudged elastic bands (NEBs) ran towards the likeliest neighbouring minima. A saddle was sought at each hump, and any that converged was relaxed down both sides, until saddles, or NEBs with no hump, joined the two ends, or a few rounds had run. The lowest hops found are given, with each sort of end in turn. Rates are from harmonic transition-state theory with quantum modes and no thermal expansion, times Skodje and Truhlar's tunnelling factor for a parabolic barrier. A prefactor is one saddle's rate divided by exp(−barrier/kT), so it includes the zero-point energy, which the barrier leaves out. Every method's rate has r²SCAN's prefactor, in which any other mode within 15 cm⁻¹ of zero counts as 15. The modes are the whole cell's, at the lower cutoff. Structures and charges are r²SCAN's. A way that was still unjoined after a few rounds of NEBs was dropped, unless those put it under every joined hop, in which case more were run. In, Ga and Zn count as bonded to O, F or N within 2.65, 2.35 and 2.5 Å, and to Cl within 0.35 more. Two anions are bonded within 2.1 Å, or 2.3 with Cl. A metal's count of O leaves out an added O₂. Its bond to O is broken or made if it passes that length by 0.15 Å on both sides.", "film's_making": "The film is modelled by 8 cubic, periodic and stoichiometric cells of 180 atoms, with no surface and no hydrogen of their own. A learned potential cooled each from a melt, at 10 K/ps from 1,900 to 700 K, at no pressure. r²SCAN relaxed the cells to zero pressure, though a cube keeps a shear stress of about 1 GPa, and aged them: it put a vacancy (neutral, and +2) or a proton at each O, or a hydride beside each metal atom, relaxed, undid that and relaxed again, and kept any form that was over 0.04 eV lower with no O–O or metal–metal bond. A wider search can still find lower ones. A sputtered or ALD film isn't made so, and its structure may differ.", "known_errors": "At 14 sites of seven such defects in two compositions, r²SCAN's search was repeated with about twice the starts and paths. Two, of F and Cl in an O's place, found lower starts and hadn't ended. Of the others' 14 lowest barriers, eight stayed within 0.05 eV, and six fell, by 3 to 23%, so a lower hop is often missed. Converged again in cells four times as large, in r²SCAN at the lower cutoff, 13 barriers moved by 0.06 eV (root mean square; 4% of their mean), and one of them by about 20%. Another, which moves 26 atoms, didn't converge there. At the same structures, 94 r²SCAN barriers, none of them O₂'s, differed in VASP by 0.05 eV (root mean square; 4% of their mean), and the oxide ion's by 9%. Against the RPA at the same structures, 131 barriers of F, Cl, N₂ and the oxide ion differed by 8% in r²SCAN, 4% in HSE06, 5% in DD-PBE0 and 14% in HISS (root mean squares, over their mean of 1.3 eV). These defects' prefactors weren't tested, and nor was the harmonic approximation.", "lab_check": "We know of no measured barrier or rate that is surely this defect's, so these values are unchecked.", "cell": {"atoms": "In54 Ga18 O108", "side_Å": 13.21, "film's_density_g/cm³": 6.51}, "site": "cell 5, site 78, an O that was chosen at random, apart from its cell's others", "charges": [{"charge": "−1", "start": {"it_is": "a fluoride ion", "its_anions": [{"atom": "F", "its_metals_(and_how_many_O_each_has)": "In at 2.25 Å (5 O), In at 2.36 Å (5 O), In at 2.37 Å (4 O)", "Bader_charge_e": -0.82}]}, "search": "21 relaxations at neighbouring places, 14 NEBs and 22 saddles, some of which may be the same", "hops": [{"hop": "F moves to another place", "its_move_Å": 2.95, "its_metals": {"kept": "In", "lost": "In2", "gained": "In3"}, "saddles_on_the_way": 1, "film's_change": {"furthest_move": "F by 2.95 Å", "move_over_0.5_Å": "1 F and 2 O", "bonds_broken": "2 In–O", "bonds_made": "2 In–O"}, "saddle": {"its_unstable_mode_moves_most": "F", "its_anions": [{"atom": "F", "its_metals_(and_how_many_O_each_has)": "In at 2.19 Å (5 O), In at 2.25 Å (6 O)", "Bader_charge_e": -0.82}], "atoms_within_3.5_Å_of_the_moving_F_xyz": "F 0.00 0.00 0.00; In -1.08 -0.76 1.74; In 1.11 -0.43 -1.91; O 1.72 1.66 -0.58; O -2.07 -1.41 -0.03; O -0.57 0.99 -2.33; O 0.73 0.19 2.56; In -2.38 0.26 -1.28; In 1.85 1.52 1.52; In -0.02 2.69 -1.19; O 0.58 -2.28 1.84; O 2.62 -1.32 -0.75; O -0.29 -1.82 -2.76; In -1.22 -2.90 -1.19; O -1.94 0.96 2.72", "imaginary_wavenumber_cm⁻¹": 75}, "end": {"it_is": "a fluoride ion", "its_anions": [{"atom": "F", "its_metals_(and_how_many_O_each_has)": "In at 2.11 Å (6 O), In at 2.32 Å (6 O), In at 2.44 Å (5 O), In at 2.46 Å (5 O)", "Bader_charge_e": -0.81}]}, "end_over_the_start_eV": {"r²SCAN": 0.53, "HSE06": 0.54, "DD-PBE0": 0.55, "HISS": 0.63, "HSE06, relaxed": 0.53}, "barrier_eV": {"r²SCAN": 0.75, "HSE06": 0.79, "DD-PBE0": 0.8, "HISS": 0.94, "HSE06, relaxed": 0.79}, "barrier's_range_across_methods": {"eV": 0.19, "percent_of_their_mean": 23}, "zero-point_change_eV": -0.03, "rates": {"100 °C": {"prefactor_THz": 6.8, "log10_of_the_rate_per_second": {"r²SCAN": 2.7, "HSE06": 2.2, "DD-PBE0": 2.1, "HISS": 0.2, "HSE06, relaxed": 2.2}, "range_in_decades": 2.5}, "250 °C": {"prefactor_THz": 5.8, "log10_of_the_rate_per_second": {"r²SCAN": 5.5, "HSE06": 5.2, "DD-PBE0": 5.1, "HISS": 3.7, "HSE06, relaxed": 5.2}, "range_in_decades": 1.8}, "400 °C": {"prefactor_THz": 5.5, "log10_of_the_rate_per_second": {"r²SCAN": 7.1, "HSE06": 6.8, "DD-PBE0": 6.8, "HISS": 5.7, "HSE06, relaxed": 6.8}, "range_in_decades": 1.4}}}, {"hop": "F moves to another place", "its_move_Å": 3.3, "its_metals": {"kept": "In", "lost": "In2", "gained": "In"}, "saddles_on_the_way": 1, "film's_change": {"furthest_move": "F by 3.30 Å", "move_over_0.5_Å": "1 F and 1 O", "bonds_broken": "1 In–O", "bonds_made": "1 In–O"}, "saddle": {"its_unstable_mode_moves_most": "F", "its_anions": [{"atom": "F", "its_metals_(and_how_many_O_each_has)": "In at 2.03 Å (5 O), In at 2.03 Å (4 O)", "Bader_charge_e": -0.79}], "atoms_within_3.5_Å_of_the_moving_F_xyz": "F 0.00 0.00 0.00; In 0.97 -0.86 1.56; In -0.88 0.54 -1.75; O 1.82 -1.65 -0.46; O -1.90 1.65 -0.28; O -0.08 1.08 2.43; O 1.07 1.05 -2.51; O -0.99 -1.28 -2.69; In -1.07 2.77 1.26; O -2.54 -0.63 1.94; O -0.24 -2.36 2.30; O 2.72 0.06 1.99; In 0.61 -2.80 -1.81; In 2.73 -0.37 -2.03", "imaginary_wavenumber_cm⁻¹": 130}, "end": {"it_is": "a fluoride ion", "its_anions": [{"atom": "F", "its_metals_(and_how_many_O_each_has)": "In at 2.13 Å (4 O), In at 2.17 Å (5 O)", "Bader_charge_e": -0.78}]}, "end_over_the_start_eV": {"r²SCAN": 0.52, "HSE06": 0.53, "DD-PBE0": 0.54, "HISS": 0.61, "HSE06, relaxed": 0.52}, "barrier_eV": {"r²SCAN": 0.99, "HSE06": 0.9, "DD-PBE0": 0.91, "HISS": 0.88, "HSE06, relaxed": 0.89}, "barrier's_range_across_methods": {"eV": 0.11, "percent_of_their_mean": 12}, "zero-point_change_eV": 0.02, "rates": {"100 °C": {"prefactor_THz": 3.1, "log10_of_the_rate_per_second": {"r²SCAN": -0.8, "HSE06": 0.3, "DD-PBE0": 0.2, "HISS": 0.6, "HSE06, relaxed": 0.4}, "range_in_decades": 1.4}, "250 °C": {"prefactor_THz": 3.7, "log10_of_the_rate_per_second": {"r²SCAN": 3.1, "HSE06": 3.9, "DD-PBE0": 3.8, "HISS": 4.1, "HSE06, relaxed": 4.0}, "range_in_decades": 1.0}, "400 °C": {"prefactor_THz": 4.0, "log10_of_the_rate_per_second": {"r²SCAN": 5.2, "HSE06": 5.9, "DD-PBE0": 5.8, "HISS": 6.0, "HSE06, relaxed": 5.9}, "range_in_decades": 0.8}}}], "barriers_of_the_other_hops_that_were_found,_in_r²SCAN_at_the_lower_cutoff_eV": [1.5, 1.91]}], "note_on_the_runs": "A run of rough relaxations has up to four, with the time of all and the steps of the longest.", "run_times": ["rough r²SCAN relaxations of a search, in our DFT code, 6 runs (181 atoms): 173 to 1,170 s each on 4 vCPUs (AMD EPYC, Intel Xeon).", "rough r²SCAN bands, with their saddles and descents, in our DFT code, 14 runs (181 atoms): 1,052 to 9,306 s each on 4 vCPUs (AMD EPYC, Intel Xeon).", "r²SCAN saddle search and single point, in our DFT code, 2 runs (181 atoms): 281 to 368 s each on 8 vCPUs (AMD EPYC, Intel Xeon).", "single points in HSE06, DD-PBE0, HISS, with the search for lower states, in our DFT code, 4 runs (181 atoms): 40 to 42 s each on one H100.", "HSE06 saddle search and single point, in our DFT code, 2 runs (181 atoms): 30 s each on one H100.", "r²SCAN relaxation and single point, in our DFT code, 2 runs (181 atoms): 259 to 303 s each on 8 vCPUs (AMD EPYC, Intel Xeon).", "HSE06 relaxation and single point, in our DFT code, 2 runs (181 atoms): 22 to 23 s each on one H100.", "the whole cell's rough r²SCAN force constants, by finite differences, in our DFT code, 3 runs (181 atoms): 243 to 249 s each on one H100."]}